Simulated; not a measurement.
{"formula": "Hf4InC3", "space_group": "P6_3/mmc", "property": "Bader charges", "method": {"name": "r²SCAN, with Bader's analysis of the density", "program": "our DFT code", "known_error": "In our tests on over 100 crystals, our DFT code's and VASP's mean charges of an element differed by 0.01 e in the median, and by about 0.3 e at most, in perchlorates, where our DFT code's match a calculation with all the electrons."}, "notes": ["Sites are numbered by element in the order of the structure's list, and are given only where an element's atoms differ by 0.05 e or more.", "A Bader charge is not an oxidation state: in a salt it's usually smaller, and in an alloy it also counts how the atoms share the space.", "Our own script averages the atoms' charges, and gives any maximum of the density on a bond between two like atoms of a non-metal or metalloid to those atoms.", "Electrons between the atoms, as in an electride, count as an atom's unless the density has a maximum there.", "The values leave out spin–orbit coupling."], "structure": {"cell": {"a": 3.31, "c": 25.389}, "sites": [["Hf", "4e", 0, 0, 0.152], ["Hf", "4f", "1/3", "2/3", 0.0505], ["In", "2c", "1/3", "2/3", 0.25], ["C", "2a", 0, 0, 0], ["C", "4f", "1/3", "2/3", 0.6076]], "relaxed_in": "r²SCAN", "starting_structure": "a guess, made by putting other elements into another crystal's structure, and relaxing or resizing it with learned potentials"}, "values": {"mean_charges_e": {"Hf": 1.86, "In": -0.94, "C": -2.16}, "charges_of_unlike_sites_e": {"Hf1": 1.71, "Hf2": 2.01}, "mean_basin_volumes_Å3": {"Hf": 12.6, "In": 27.8, "C": 14.1}}, "ground_state": {"method": "r²SCAN", "program": "our DFT code", "energy_above_hull_meV_per_atom": 0, "magnetic_order": "none"}, "run_times": {"this_property": ["Our DFT code, r²SCAN single point with Bader charges (16 atoms, 450 k-points): 97 s on 4 vCPUs (Intel Xeon)."]}}